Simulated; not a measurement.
{"series": "Adsorption of compounds of Al on Ge(111), with one H on each top Ge atom", "what_changes": "the ligands", "about": "These values are gathered from the members' own records, and the series may have further members that aren't given here. A pair of members is compared in the methods that have both. The methods disagree on it if two put it in opposite orders, each by more than any stated margin, and it's otherwise too close to tell if one is within that margin. Signs are counted likewise. A percentage is null where the mean size is within the margin. Agreement between methods doesn't show that they're right.", "quantities": [{"quantity": "adsorption energy, in eV", "methods_and_checks": ["Plane-wave PAW DFT, with one adsorbate in a periodic slab's cell. A learned potential proposed the poses, r²SCAN+rVV10 relaxed the best, and the other functionals took its lowest structure, which they relaxed again on metals and left as it was elsewhere, so another form may be lower in them. Each value is for the lowest structure found in which the adsorbate stays whole, counted from the clean slab and the free adsorbate, and is negative for binding. A member that reacted in every start, or in effect in its lowest structure, is missing. Reactions weren't searched for and no barrier was calculated, so a member with no remark on a lower product may be only metastable too. Members can also differ in their cell, as each one's coverage shows, and unlike surfaces in their slab's thickness and in how fully they're ended."], "members": [{"member": "AlCl3", "note": "0.8 per nm²; Al bonded to the surface's H at 1.79 Å; counted from the monomer, though its vapour can be largely dimers; its class is unchecked against measurements", "r²SCAN+rVV10": -0.72, "rev-vdW-DF2": -0.7, "RPBE-D3": -0.73, "HSE06-D3": -0.92, "ωB97M-V": -0.71}, {"member": "AlMe2Cl", "note": "0.8 per nm²; Al partly bonded to the surface's H at 1.95 Å; counted from the monomer, though its vapour can be largely dimers; its class is unchecked against measurements", "r²SCAN+rVV10": -0.5, "rev-vdW-DF2": -0.49, "RPBE-D3": -0.51, "HSE06-D3": -0.67, "ωB97M-V": -0.51}, {"member": "AlMe3", "note": "0.8 per nm²; Al partly bonded to the surface's H at 2.00 Å; counted from the monomer, though its vapour can be largely dimers; its class is unchecked against measurements", "r²SCAN+rVV10": -0.45, "rev-vdW-DF2": -0.43, "RPBE-D3": -0.45, "HSE06-D3": -0.6, "ωB97M-V": -0.46}], "agreement": {"margin": 0.05, "all methods": {"on_each_member's_sign": {"agree": 3, "disagree": 0}, "on_each_pair's_order": {"agree": 2, "disagree": 0, "too_close_to_tell": 1}}, "rev-vdW-DF2 against r²SCAN+rVV10": {"on_each_member's_sign": {"agree": 3, "disagree": 0}, "on_each_pair's_order": {"agree": 2, "disagree": 0, "too_close_to_tell": 1}, "mean_difference": 0.0167, "mean_absolute_difference_as_percent_of_the_mean_size": 3.0, "mean_absolute_difference_in_changes_between_members_as_percent_of_their_mean_size": 3.7}, "RPBE-D3 against r²SCAN+rVV10": {"on_each_member's_sign": {"agree": 3, "disagree": 0}, "on_each_pair's_order": {"agree": 2, "disagree": 0, "too_close_to_tell": 1}, "mean_difference": -0.00667, "mean_absolute_difference_as_percent_of_the_mean_size": 1.2, "mean_absolute_difference_in_changes_between_members_as_percent_of_their_mean_size": 3.7}, "HSE06-D3 against r²SCAN+rVV10": {"on_each_member's_sign": {"agree": 3, "disagree": 0}, "on_each_pair's_order": {"agree": 2, "disagree": 0, "too_close_to_tell": 1}, "mean_difference": -0.173, "mean_absolute_difference_as_percent_of_the_mean_size": 31.1, "mean_absolute_difference_in_changes_between_members_as_percent_of_their_mean_size": 18.5}, "ωB97M-V against r²SCAN+rVV10": {"on_each_member's_sign": {"agree": 3, "disagree": 0}, "on_each_pair's_order": {"agree": 2, "disagree": 0, "too_close_to_tell": 1}, "mean_difference": -0.00333, "mean_absolute_difference_as_percent_of_the_mean_size": 1.8, "mean_absolute_difference_in_changes_between_members_as_percent_of_their_mean_size": 7.4}}}]}